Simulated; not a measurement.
{"material": "P6₃/mmc ZrNi₃(10-10) on Pnma GeS(100)", "family": "metals on semiconductors and insulators", "design": {"substrate": "GeS", "film": "ZrNi3", "fit": 1}, "method": "One abrupt interface between two stoichiometric slabs in vacuum, at 0 K, with the film strained to the substrate. Indices are on the axes of each space group's standard setting. Each crystal was relaxed beforehand in r²SCAN+rVV10 in VASP. The learned potential PET-MAD ranked its faces and endings, and with D3 chose the arrangement, and but for magnetic metals and some other magnets set the film's thinning and inner displacements and each slab's far face, which DFT holds as they are. r²SCAN+rVV10 in our DFT code (PAW, 480 eV, dipole correction) relaxed up to 6 Å on each side of the interface, and the same atoms of each slab alone, for up to three pairs of endings. The values are those of the pair with the highest work of separation less the cost of its two cuts, which is the potential's less what the bare slabs gain in DFT. Band edges are those of the unstrained bulk crystals in HSE06, plus any spin–orbit shift from r²SCAN in VASP, lined up by the atoms' potentials in each slab's middle, and followed to the interface along any field there.", "check_against_measurements": {"summary": "The barriers were compared with published measurements on 249 pairs, whatever face was measured and with a pair's two barriers related by its measured gap, and were 0.45 eV off for electrons and 0.53 for holes (root mean square), with the largest misses on wide gaps. Their differences between two substrates under one metal beat predicting none, though for electrons only narrowly without the gaps of over 5 eV, but those between two metals on one substrate didn't: they were 0.44 eV off against 0.38, though 70% of those measured at 0.2 eV or more had the right sign. The works were compared with those of 62 pairs, mostly from liquid drops on ceramics or glass and then raised by 28% (the median by which the solid metals' calculated surface energies exceed their liquids' measured surface tensions), and were 0.76 J/m² too high on average, most of all on nitrides, SiC and diamond, and their differences were worse than predicting none (1.04 against 0.54 J/m²). The dipole is unchecked. Where two metals' barriers were calculated to differ by 0.65 eV or more, the measured difference was typically a third of that, so a ranking of metals is the calculation's, and may not hold in real contacts. The 25 electron barriers that were calculated at 0.6 eV or less, with 1.5 eV or more for holes, were 0.5 eV too low on average. About a fifth of the library was added after this comparison: most of its magnets, ordered alloys and semimetals, every crystal of over 24 atoms, and those with Pr, Nd or a noble gas. Eleven electron barriers with those metals, seven of them Cr's, were then 0.77 eV off, or 0.43 without Cr on BN, which was 2.2 eV too low. Three more were stopped unfinished.", "properties": {"electron barrier": {"bar": "missed, with an error in a change of substrate of 0.63 eV, against a bar of 0.40 and 1.31 for predicting no change", "least_change_taken_as_resolved": "0.65 eV"}, "hole barrier": {"bar": "missed, with an error in a change of substrate of 0.80 eV, against a bar of 0.40 and 1.71 for predicting no change", "least_change_taken_as_resolved": "0.8 eV"}}, "failed": {"a barrier's change between two metals on one substrate": "an error of 0.44 eV, against a bar of 0.40 and 0.38 for predicting no change", "work of separation": "an error in a change of 1.04 J/m², against a bar of 0.45 and 0.54 for predicting no change"}}, "known_limit": "Against measurements of liquid metals on crystals with a gap, this method's works of separation did worse than predicting no change. They are those of ideal, clean faces, and can be many times the measured ones, above all on diamond, SiC and nitrides.", "warnings": ["Nothing tests how far the two crystals would react in time, or whether this interface could be grown. Other faces, endings or oxygen contents can give very different values."], "substrate": {"formula": "GeS", "space_group": "Pnma", "lattice_lengths_A": [10.519, 3.602, 4.409], "face": "(100)", "cells_in_the_ending": 1, "outer_planes_before_relaxing": "GeS, GeS at 2.5 Å", "on_the_relaxed_bare_face": "each element's outermost atom lies at a depth of 0.0 Å for Ge and 0.3 Å for S", "hse06_gap_eV": 1.69, "r2scan_rvv10_gap_without_spin_orbit_coupling_eV": 1.3, "spin_orbit_coupling_included": true, "bare_ionisation_energy_eV": 5.16, "bare_electron_affinity_eV": 3.47}, "film": {"formula": "ZrNi3", "space_group": "P6_3/mmc", "lattice_lengths_A": [5.248, 5.248, 4.263], "face": "(10-10)", "cells_in_the_ending": 1, "outer_planes_before_relaxing": "ZrNi, Ni₂ at 0.8 Å, Ni₂ at 2.2 Å, ZrNi at 3.0 Å", "on_the_relaxed_bare_face": "each element's outermost atom lies at a depth of 0.0 Å for Zr and 0.2 Å for Ni", "note": "The lattice lengths are the unstrained crystal's, and the bare levels the strained film's.", "bare_work_function_eV": 3.96}, "fit": "2 cells of ZrNi₃(10-10) on 3 of GeS(100), with [0001] along [001], in 47.6 Å² and 108 atoms; the film is strained by +3.4% and +2.9% in the plane and −2.5% along its normal", "values": {"electron_barrier_eV": 0.75, "hole_barrier_eV": 0.94, "work_of_separation_J_per_m2": 2.2, "shortest_distance_across_A": 2.27, "interface_dipole_eV": -0.26}, "standard_errors": {"work_of_separation_J_per_m2": 0.03, "electron_barrier_eV": 0.03, "hole_barrier_eV": 0.03, "interface_dipole_eV": 0.44, "shortest_distance_across_A": 0.05}, "definitions": {"electron_barrier_eV": "The substrate's conduction edge less the Fermi level.", "hole_barrier_eV": "The Fermi level less the substrate's valence edge.", "work_of_separation_J_per_m2": "The energy to part the interface into two relaxed slabs, with the film still strained.", "shortest_distance_across_A": "The shortest distance between an atom of the substrate and one of the film.", "interface_dipole_eV": "How far joining raises the film's levels against the substrate's, from where a common vacuum level puts them.", "standard_errors": "Rough allowances for tied endings, a field in a slab, charge in r²SCAN's bands or a semimetal's gap on the k-mesh. They aren't statistical, and leave out the method's own error."}, "search": ["the learned potential PET-MAD, with D3's dispersion, relaxed 32 placings of 2 pairs of endings, and has a work of separation of 2.34 J/m² for this one", "GeS ends, before relaxing and in one cell of its face, in GeS, GeS at 2.5 Å", "ZrNi₃ ends, before relaxing and in one cell of its face, in ZrNi, Ni₂ at 0.8 Å, Ni₂ at 2.2 Å, ZrNi at 3.0 Å"], "other_endings": ["in the same DFT with ZrNi₃ ending in Ni₂, ZrNi at 0.8 Å, ZrNi at 2.4 Å, which ranks 0.05 J/m² behind: electron barrier 0.70 eV, hole barrier 0.99 eV, dipole +0.62 eV and work of separation 2.15 J/m², with a bare work function of 4.79 eV for ZrNi₃ and Ni–S nearest across (its joined cell's furthest atom, of Ge, moved 0.59 Å)", "another pair of endings ties with the first, in this ranking or in the potential's alone, so its values could have come first"], "bonding": "shortest distance across 2.27 Å (Ni–Ge, the film's atom first); contacts within 1.17 times their covalent radii and 0.7 Å of both atoms' shortest: Ni–Ge 8.4 per nm² at 2.27–2.63 Å, Ni–S 4.2 per nm² at 2.29 Å, Zr–S 6.3 per nm² at 2.51–2.77 Å, Zr–Ge 4.2 per nm² at 2.71–3.03 Å", "structure": {"cell_A": [[0.0, 4.409, 0.0], [-10.806, 0.0, 0.0], [0.0, 0.0, 50.4]], "symbols": "Ge S S Ge Ge S S Ge Ge S S Ge Ge S S Ge Ge S S Ge Ge S S Ge Ge S S Ge Ge S S Ge Ge S S Ge Ge S S Ge Ge S S Ge Ge S S Ge Ge S S Ge Ge S S Ge Ge S S Ge Zr Ni Ni Ni Ni Ni Ni Zr Zr Ni Ni Ni Ni Ni Ni Zr Zr Ni Ni Ni Ni Ni Ni Zr Zr Ni Ni Ni Ni Ni Ni Zr Zr Ni Ni Ni Ni Ni Ni Zr Zr Ni Ni Ni Ni Ni Ni Zr", "substrate_atoms": 60, "positions_from_the_learned_potential_A": [[-4.5, 2.65, 6.53], [-6.3, 4.25, 6.84], [-4.5, 2.06, 8.87], [-6.3, 0.46, 9.17], [-4.5, 3.83, 11.89], [-6.3, 2.24, 12.19], [-4.5, 0.03, 14.26], [-6.3, 1.63, 14.55], [-4.5, 2.78, 17.15], [-6.3, 4.38, 17.45], [-4.5, 2.17, 19.52], [-6.3, 0.58, 19.81], [-4.5, 3.83, 22.41], [-6.3, 2.24, 22.71], [-4.5, 0.03, 24.78], [-6.3, 1.63, 25.07], [-4.48, 2.77, 27.68], [-6.3, 4.35, 27.96], [-4.57, 2.08, 30.23], [-6.3, 0.42, 30.38], [-0.9, 2.65, 6.53], [-2.7, 4.25, 6.84], [-0.9, 2.06, 8.87], [-2.7, 0.46, 9.17], [-0.9, 3.83, 11.89], [-2.7, 2.24, 12.19], [-0.9, 0.03, 14.26], [-2.7, 1.63, 14.55], [-0.9, 2.78, 17.15], [-2.7, 4.38, 17.45], [-0.9, 2.17, 19.52], [-2.7, 0.58, 19.81], [-0.9, 3.83, 22.41], [-2.7, 2.24, 22.71], [-0.9, 0.03, 24.78], [-2.7, 1.63, 25.07], [-0.9, 2.85, 27.64], [-2.76, 4.29, 28.14], [-0.9, 1.91, 29.86], [-2.8, 0.45, 30.78], [-8.11, 2.65, 6.53], [-9.9, 4.25, 6.84], [-8.1, 2.06, 8.87], [-9.9, 0.46, 9.17], [-8.1, 3.83, 11.89], [-9.91, 2.24, 12.19], [-8.1, 0.03, 14.26], [-9.91, 1.63, 14.55], [-8.1, 2.78, 17.15], [-9.91, 4.38, 17.45], [-8.1, 2.17, 19.52], [-9.91, 0.58, 19.81], [-8.1, 3.83, 22.41], [-9.91, 2.24, 22.71], [-8.1, 0.03, 24.78], [-9.91, 1.63, 25.07], [-8.12, 2.77, 27.68], [-9.84, 4.3, 28.14], [-8.04, 2.09, 30.23], [-9.81, 0.45, 30.76], [-6.3, 0.62, 43.87], [-9.0, 0.62, 43.75], [-4.82, 2.83, 43.25], [-7.79, 2.83, 43.25], [-7.71, 0.63, 41.77], [-4.89, 0.63, 41.77], [-9.0, 2.83, 41.1], [-6.3, 2.83, 41.11], [-3.6, 0.63, 39.52], [-6.3, 0.63, 39.48], [-7.55, 2.83, 38.79], [-5.06, 2.84, 38.79], [-5.05, 0.63, 37.39], [-7.55, 0.62, 37.39], [-6.3, 2.83, 36.68], [-9.0, 2.83, 36.65], [-6.3, 0.63, 35.07], [-9.0, 0.63, 35.07], [-4.83, 2.84, 34.34], [-7.78, 2.84, 34.34], [-7.77, 0.63, 32.95], [-4.83, 0.63, 32.95], [-3.6, 2.86, 32.17], [-6.3, 2.87, 32.25], [-0.9, 0.62, 43.87], [-3.6, 0.62, 43.75], [-10.22, 2.83, 43.25], [-2.38, 2.83, 43.25], [-2.31, 0.63, 41.77], [-10.29, 0.63, 41.77], [-3.6, 2.83, 41.1], [-0.9, 2.83, 41.11], [-9.0, 0.63, 39.52], [-0.9, 0.63, 39.48], [-2.15, 2.83, 38.79], [-10.46, 2.84, 38.79], [-10.46, 0.63, 37.39], [-2.15, 0.62, 37.39], [-0.9, 2.83, 36.69], [-3.6, 2.83, 36.65], [-0.9, 0.63, 35.12], [-3.6, 0.63, 35.07], [-10.23, 2.83, 34.34], [-2.38, 2.83, 34.34], [-2.36, 0.61, 32.99], [-10.24, 0.61, 32.98], [-9.0, 2.85, 32.17], [-0.9, 2.78, 32.24]], "relaxed_positions_A": [[-4.5, 2.65, 6.53], [-6.3, 4.25, 6.84], [-4.5, 2.06, 8.87], [-6.3, 0.46, 9.17], [-4.5, 3.83, 11.89], [-6.3, 2.24, 12.19], [-4.5, 0.03, 14.26], [-6.3, 1.63, 14.55], [-4.5, 2.78, 17.15], [-6.3, 4.38, 17.45], [-4.5, 2.17, 19.52], [-6.3, 0.58, 19.81], [-4.5, 3.83, 22.41], [-6.3, 2.24, 22.71], [-4.5, 0.03, 24.78], [-6.3, 1.63, 25.07], [-4.49, 2.81, 27.66], [-6.3, 4.37, 27.95], [-4.56, 2.11, 30.24], [-6.31, 0.48, 30.41], [-0.9, 2.65, 6.53], [-2.7, 4.25, 6.84], [-0.9, 2.06, 8.87], [-2.7, 0.46, 9.17], [-0.9, 3.83, 11.89], [-2.7, 2.24, 12.19], [-0.9, 0.03, 14.26], [-2.7, 1.63, 14.55], [-0.9, 2.78, 17.15], [-2.7, 4.38, 17.45], [-0.9, 2.17, 19.52], [-2.7, 0.58, 19.81], [-0.9, 3.83, 22.41], [-2.7, 2.24, 22.71], [-0.9, 0.03, 24.78], [-2.7, 1.63, 25.07], [-0.9, 2.89, 27.55], [-2.75, 4.32, 28.07], [-0.9, 2.0, 29.84], [-2.76, 0.51, 30.77], [-8.11, 2.65, 6.53], [-9.9, 4.25, 6.84], [-8.1, 2.06, 8.87], [-9.9, 0.46, 9.17], [-8.1, 3.83, 11.89], [-9.91, 2.24, 12.19], [-8.1, 0.03, 14.26], [-9.91, 1.63, 14.55], [-8.1, 2.78, 17.15], [-9.91, 4.38, 17.45], [-8.1, 2.17, 19.52], [-9.91, 0.58, 19.81], [-8.1, 3.83, 22.41], [-9.91, 2.24, 22.71], [-8.1, 0.03, 24.78], [-9.91, 1.63, 25.07], [-8.12, 2.81, 27.66], [-9.86, 4.32, 28.06], [-8.05, 2.11, 30.24], [-9.85, 0.51, 30.76], [-6.3, 0.63, 43.85], [-9.0, 0.64, 43.73], [-4.82, 2.84, 43.23], [-7.79, 2.84, 43.23], [-7.71, 0.64, 41.75], [-4.89, 0.64, 41.75], [-9.0, 2.84, 41.08], [-6.3, 2.84, 41.09], [-3.6, 0.64, 39.5], [-6.3, 0.64, 39.47], [-7.55, 2.84, 38.78], [-5.05, 2.85, 38.78], [-5.05, 0.64, 37.37], [-7.55, 0.63, 37.37], [-6.3, 2.85, 36.67], [-9.0, 2.84, 36.64], [-6.3, 0.65, 35.06], [-8.99, 0.64, 35.06], [-4.84, 2.85, 34.34], [-7.76, 2.85, 34.34], [-7.75, 0.66, 32.93], [-4.85, 0.66, 32.93], [-3.61, 2.87, 32.18], [-6.3, 2.89, 32.24], [-0.9, 0.63, 43.85], [-3.6, 0.64, 43.73], [-10.22, 2.84, 43.23], [-2.38, 2.84, 43.23], [-2.31, 0.64, 41.75], [-10.29, 0.64, 41.75], [-3.6, 2.84, 41.08], [-0.9, 2.84, 41.09], [-9.0, 0.64, 39.5], [-0.9, 0.64, 39.47], [-2.15, 2.84, 38.78], [-10.46, 2.85, 38.78], [-10.46, 0.64, 37.37], [-2.15, 0.63, 37.37], [-0.9, 2.84, 36.67], [-3.6, 2.84, 36.64], [-0.9, 0.64, 35.1], [-3.61, 0.64, 35.07], [-10.23, 2.84, 34.33], [-2.37, 2.84, 34.33], [-2.38, 0.62, 33.0], [-10.22, 0.62, 32.99], [-9.0, 2.87, 32.18], [-0.9, 2.82, 32.22]], "largest_force_eV_per_A": 0.035}, "run_times": ["structure search with the learned potential PET-MAD and D3 (108 atoms): 251 s on 16 vCPUs (AMD EPYC).", "r²SCAN+rVV10 potentials and edges of a bulk crystal in our DFT code (8 atoms): 6 s on 16 vCPUs (Intel Xeon).", "HSE06 band edges of a bulk crystal in our DFT code (8 atoms): 6 s on 16 vCPUs (AMD EPYC).", "r²SCAN+rVV10 relaxation of a slab in our DFT code, 5 runs (48 to 108 atoms): 48 to 924 s each on 16 vCPUs (AMD EPYC, Intel Xeon).", "r²SCAN+rVV10 single point of a slab in our DFT code, 5 runs (48 to 108 atoms): 45 to 406 s each on 16 vCPUs (AMD EPYC, Intel Xeon)."]}